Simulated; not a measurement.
{"series": "Paramagnetic defects on a site of Hf in monoclinic HfO₂, at the charge -3", "what_changes": "what is there (a small v is a vacancy)", "about": "These values are gathered from the members' own records, and the series may have further members that aren't given here. A pair of members is compared in the methods that have both. The methods disagree on it if two put it in opposite orders, each by more than any stated margin, and it's otherwise too close to tell if one is within that margin. Signs are counted likewise. A percentage is null where the mean size is within the margin. Agreement between methods doesn't show that they're right.", "quantities": [{"quantity": "the principal hyperfine coupling of ¹⁷⁷Hf, for the shell and along the axis where it's largest in HSE06, in MHz", "methods_and_checks": ["These are calculated by DFT in VASP, in HSE06, a dielectric-dependent PBE0, r²SCAN and PBEsol, all at HSE06's static structure, with no spin–orbit coupling. Even in the hybrids, a small isotropic part can be off by tens of per cent or more for that reason, as each record's tests on radicals show. Each cell has one k-point. For the same spin density a coupling goes as 1/S. Against measured couplings, HSE06's median error in size was 7% for nuclei other than transition-metal guests' own, which passed our check, and 39% for those, which missed it: d³ and d⁵ ions were too small, and the d⁷ and d⁸ ions of Co, Ni and Cu too large."], "members": [{"member": "Hg_Hf, S = 1/2", "note": "never the lowest charge", "HSE06": 7.94, "DD-PBE0": 8.15, "r²SCAN": 6.54, "PBEsol": 8.95}, {"member": "Mo_Hf, S = 1/2", "note": "never the lowest charge", "HSE06": -21.8, "DD-PBE0": -21.3, "r²SCAN": -21.7}, {"member": "Os_Hf, S = 1/2", "note": "the PAW file's error in its metal's a is large; never the lowest charge", "HSE06": -12.7, "DD-PBE0": -12.4, "r²SCAN": -10.6, "PBEsol": -8.71}, {"member": "Pd_Hf, S = 1/2", "HSE06": 5.13, "DD-PBE0": 5.48, "r²SCAN": 5.34, "PBEsol": 8.16}, {"member": "Ru_Hf, S = 1/2", "note": "never the lowest charge", "HSE06": -4.95, "DD-PBE0": -5.05, "r²SCAN": -4.74, "PBEsol": -5.44}, {"member": "v_Hf, S = 1/2", "note": "never the lowest charge", "HSE06": -22.7, "DD-PBE0": -22.1, "r²SCAN": -21.0, "PBEsol": -17.2}]}, {"quantity": "the principal hyperfine coupling of ¹⁷O, for the shell and along the axis where it's largest in HSE06, in MHz", "methods_and_checks": ["These are calculated by DFT in VASP, in HSE06, a dielectric-dependent PBE0, r²SCAN and PBEsol, all at HSE06's static structure, with no spin–orbit coupling. Even in the hybrids, a small isotropic part can be off by tens of per cent or more for that reason, as each record's tests on radicals show. Each cell has one k-point. For the same spin density a coupling goes as 1/S. Against measured couplings, HSE06's median error in size was 7% for nuclei other than transition-metal guests' own, which passed our check, and 39% for those, which missed it: d³ and d⁵ ions were too small, and the d⁷ and d⁸ ions of Co, Ni and Cu too large."], "members": [{"member": "Hg_Hf, S = 1/2", "note": "never the lowest charge", "HSE06": -115.0, "DD-PBE0": -114.0, "r²SCAN": -109.0, "PBEsol": -98.6}, {"member": "Mo_Hf, S = 1/2", "note": "never the lowest charge", "HSE06": -24.8, "DD-PBE0": -24.9, "r²SCAN": -27.1, "PBEsol": -24.5}, {"member": "Os_Hf, S = 1/2", "note": "the PAW file's error in its metal's a is large; never the lowest charge", "HSE06": -23.6, "DD-PBE0": -23.8, "r²SCAN": -32.0, "PBEsol": -25.3}, {"member": "Pd_Hf, S = 1/2", "HSE06": -78.2, "DD-PBE0": -78.4, "r²SCAN": -83.1, "PBEsol": -79.3}, {"member": "Ru_Hf, S = 1/2", "note": "never the lowest charge", "HSE06": -18.1, "DD-PBE0": -18.1, "r²SCAN": -19.5, "PBEsol": -17.3}, {"member": "v_Hf, S = 1/2", "note": "never the lowest charge", "HSE06": -288.0, "DD-PBE0": -283.0, "r²SCAN": -323.0, "PBEsol": -225.0}], "agreement": {"margin": 1.0, "all methods": {"on_each_member's_sign": {"agree": 6, "disagree": 0}, "on_each_pair's_order": {"agree": 14, "disagree": 1}}, "DD-PBE0 against HSE06": {"on_each_member's_sign": {"agree": 6, "disagree": 0}, "on_each_pair's_order": {"agree": 15, "disagree": 0}, "mean_difference": 0.917, "mean_absolute_difference_as_percent_of_the_mean_size": 1.2, "mean_absolute_difference_in_changes_between_members_as_percent_of_their_mean_size": 1.8}, "r²SCAN against HSE06": {"on_each_member's_sign": {"agree": 6, "disagree": 0}, "on_each_pair's_order": {"agree": 14, "disagree": 1}, "mean_difference": -7.67, "mean_absolute_difference_as_percent_of_the_mean_size": 10.6, "mean_absolute_difference_in_changes_between_members_as_percent_of_their_mean_size": 13.6}, "PBEsol against HSE06": {"on_each_member's_sign": {"agree": 6, "disagree": 0}, "on_each_pair's_order": {"agree": 14, "disagree": 0, "too_close_to_tell": 1}, "mean_difference": 13.0, "mean_absolute_difference_as_percent_of_the_mean_size": 15.2, "mean_absolute_difference_in_changes_between_members_as_percent_of_their_mean_size": 22.4}}}]}